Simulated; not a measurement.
{"material": "Fm-3m Al(100) on Pmc2₁ InGaN₂(100) [wurtzite (11-20)]", "family": "metals on semiconductors and insulators", "design": {"substrate": "InGaN2", "film": "Al", "fit": 1}, "method": "One abrupt interface between two stoichiometric slabs in vacuum, at 0 K, with the film strained to the substrate. Indices are on the axes of each space group's standard setting. Each crystal was relaxed beforehand in r²SCAN+rVV10 in VASP. The learned potential PET-MAD ranked its faces and endings, and with D3 chose the arrangement, and but for magnetic metals and some other magnets set the film's thinning and inner displacements and each slab's far face, which DFT holds as they are. r²SCAN+rVV10 in our DFT code (PAW, 480 eV, dipole correction) relaxed up to 6 Å on each side of the interface, and the same atoms of each slab alone, for up to three pairs of endings. The values are those of the pair with the highest work of separation less the cost of its two cuts, which is the potential's less what the bare slabs gain in DFT. Band edges are those of the unstrained bulk crystals in HSE06, plus any spin–orbit shift from r²SCAN in VASP, lined up by the atoms' potentials in each slab's middle, and followed to the interface along any field there.", "check_against_measurements": {"summary": "The barriers were compared with published measurements on 249 pairs, whatever face was measured and with a pair's two barriers related by its measured gap, and were 0.45 eV off for electrons and 0.53 for holes (root mean square), with the largest misses on wide gaps. Their differences between two substrates under one metal beat predicting none, though for electrons only narrowly without the gaps of over 5 eV, but those between two metals on one substrate didn't: they were 0.44 eV off against 0.38, though 70% of those measured at 0.2 eV or more had the right sign. The works were compared with those of 62 pairs, mostly from liquid drops on ceramics or glass and then raised by 28% (the median by which the solid metals' calculated surface energies exceed their liquids' measured surface tensions), and were 0.76 J/m² too high on average, most of all on nitrides, SiC and diamond, and their differences were worse than predicting none (1.04 against 0.54 J/m²). The dipole is unchecked. Where two metals' barriers were calculated to differ by 0.65 eV or more, the measured difference was typically a third of that, so a ranking of metals is the calculation's, and may not hold in real contacts. The 25 electron barriers that were calculated at 0.6 eV or less, with 1.5 eV or more for holes, were 0.5 eV too low on average. About a fifth of the library was added after this comparison: most of its magnets, ordered alloys and semimetals, every crystal of over 24 atoms, and those with Pr, Nd or a noble gas. Eleven electron barriers with those metals, seven of them Cr's, were then 0.77 eV off, or 0.43 without Cr on BN, which was 2.2 eV too low. Three more were stopped unfinished.", "properties": {"electron barrier": {"bar": "missed, with an error in a change of substrate of 0.63 eV, against a bar of 0.40 and 1.31 for predicting no change", "least_change_taken_as_resolved": "0.65 eV"}, "hole barrier": {"bar": "missed, with an error in a change of substrate of 0.80 eV, against a bar of 0.40 and 1.71 for predicting no change", "least_change_taken_as_resolved": "0.8 eV"}}, "failed": {"a barrier's change between two metals on one substrate": "an error of 0.44 eV, against a bar of 0.40 and 0.38 for predicting no change", "work of separation": "an error in a change of 1.04 J/m², against a bar of 0.45 and 0.54 for predicting no change"}}, "warnings": ["Under this face, InGaN₂'s ordered cell has planes with unlike shares of In and Ga, where a random alloy's are alike. So its bare levels and the values belong to this ordering and ending, and needn't be the alloy's.", "InGaN₂ is a small ordered cell, which stands for a crystal whose mixed atoms are usually disordered. Its gap and band edges may differ from a random one's by a few tenths of an eV.", "Nothing tests how far the two crystals would react in time, or whether this interface could be grown. Other faces, endings or oxygen contents can give very different values."], "caution": "Some of these results are doubtful; see the notes after them.", "substrate": {"formula": "InGaN2", "space_group": "Pmc2_1", "lattice_lengths_A": [3.341, 5.848, 5.45], "face": "(100)", "cells_in_the_ending": 1, "outer_planes_before_relaxing": "In₂N₂, Ga₂N₂ at 1.7 Å", "on_the_relaxed_bare_face": "each element's outermost atom lies at a depth of 0.0 Å for N, 0.1 Å for In and 1.6 Å for Ga", "hse06_gap_eV": 1.59, "r2scan_rvv10_gap_without_spin_orbit_coupling_eV": 0.82, "spin_orbit_coupling_included": true, "bare_ionisation_energy_eV": 5.53, "bare_electron_affinity_eV": 3.94}, "film": {"formula": "Al", "space_group": "Fm-3m", "lattice_lengths_A": [3.978, 3.978, 3.978], "face": "(100)", "cells_in_the_ending": 1, "outer_planes_before_relaxing": "Al, Al at 2.0 Å", "note": "The lattice lengths are the unstrained crystal's, and the bare levels the strained film's.", "bare_work_function_eV": 4.35}, "fit": "4 cells of Al(100) on 1 of InGaN₂(100), with [01-1] along [001], in 31.9 Å² and 80 atoms; the film is strained by +4.0% and −3.1% in the plane and −0.2% along its normal", "values": {"electron_barrier_eV": -0.3, "hole_barrier_eV": 1.9, "work_of_separation_J_per_m2": 2.42, "shortest_distance_across_A": 1.89, "interface_dipole_eV": 0.72}, "standard_errors": {"electron_barrier_eV": 0.3, "hole_barrier_eV": 0.3, "interface_dipole_eV": 0.3}, "definitions": {"electron_barrier_eV": "The substrate's conduction edge less the Fermi level.", "hole_barrier_eV": "The Fermi level less the substrate's valence edge.", "work_of_separation_J_per_m2": "The energy to part the interface into two relaxed slabs, with the film still strained.", "shortest_distance_across_A": "The shortest distance between an atom of the substrate and one of the film.", "interface_dipole_eV": "How far joining raises the film's levels against the substrate's, from where a common vacuum level puts them.", "standard_errors": "Rough allowances for tied endings, a field in a slab, charge in r²SCAN's bands or a semimetal's gap on the k-mesh. They aren't statistical, and leave out the method's own error."}, "search": ["the learned potential PET-MAD, with D3's dispersion, relaxed 32 placings of 2 pairs of endings, and has a work of separation of 2.47 J/m² for this one", "InGaN₂ ends, before relaxing and in one cell of its face, in In₂N₂, Ga₂N₂ at 1.7 Å", "InGaN₂'s indices are on its ordered cell's axes, and its (100) is the (11-20) face of its parent wurtzite"], "other_endings": ["in the same DFT with InGaN₂ ending in Ga₂N₂, In₂N₂ at 1.7 Å, which ranks 0.15 J/m² behind: electron barrier −0.34 eV, hole barrier 1.93 eV, dipole −0.43 eV and work of separation 2.28 J/m², with a bare ionisation energy of 6.71 eV for InGaN₂ and Al–N nearest across (its joined cell's furthest atom, of Al, moved 0.33 Å; less sure, for charge in r²SCAN's own bands and a negative barrier)"], "bonding": "shortest distance across 1.89 Å (Al–N, the film's atom first); contacts within 1.17 times their covalent radii and 0.7 Å of both atoms' shortest: Al–N 6.3 per nm² at 1.89 Å, Al–In 6.3 per nm² at 2.63 Å", "structure": {"cell_A": [[5.45, 0.0, 0.0], [0.0, 5.848, 0.0], [0.0, 0.0, 48.0]], "symbols": "Ga Ga N N In In N N Ga Ga N N In In N N Ga Ga N N In In N N Ga Ga N N In In N N Ga Ga N N In In N N Ga Ga N N In In N N Ga Ga N N In In N N Al Al Al Al Al Al Al Al Al Al Al Al Al Al Al Al Al Al Al Al Al Al Al Al", "substrate_atoms": 56, "positions_from_the_learned_potential_A": [[2.82, 3.64, 7.27], [0.09, 2.21, 7.27], [4.62, 3.78, 6.94], [1.89, 2.07, 6.95], [5.43, 4.88, 8.58], [2.7, 0.97, 8.58], [2.15, 4.76, 8.69], [4.87, 1.09, 8.69], [2.74, 3.85, 10.36], [0.01, 2.0, 10.36], [4.68, 3.78, 10.31], [1.96, 2.07, 10.31], [0.0, 4.84, 11.99], [2.73, 1.01, 11.99], [2.17, 4.77, 11.99], [4.9, 1.08, 11.99], [2.73, 3.86, 13.66], [0.01, 1.99, 13.66], [4.68, 3.76, 13.66], [1.95, 2.09, 13.66], [0.0, 4.84, 15.33], [2.73, 1.01, 15.33], [2.17, 4.77, 15.33], [4.9, 1.08, 15.33], [2.73, 3.86, 17.01], [0.01, 1.99, 17.01], [4.68, 3.76, 17.01], [1.95, 2.09, 17.01], [0.0, 4.84, 18.68], [2.73, 1.01, 18.68], [2.17, 4.77, 18.68], [4.9, 1.08, 18.68], [2.73, 3.86, 20.35], [0.01, 1.99, 20.35], [4.68, 3.76, 20.35], [1.95, 2.09, 20.35], [0.0, 4.84, 22.02], [2.73, 1.01, 22.02], [2.17, 4.77, 22.02], [4.9, 1.08, 22.02], [2.73, 3.86, 23.69], [0.01, 1.99, 23.69], [4.68, 3.76, 23.69], [1.95, 2.09, 23.69], [0.0, 4.84, 25.34], [2.73, 1.01, 25.34], [2.17, 4.77, 25.36], [4.9, 1.07, 25.36], [2.73, 3.87, 27.0], [5.45, 1.97, 27.0], [4.67, 3.75, 27.03], [1.94, 2.1, 27.03], [5.4, 4.78, 28.72], [2.67, 1.06, 28.71], [2.17, 4.78, 28.65], [4.89, 1.06, 28.65], [3.7, 5.84, 41.06], [2.34, 1.46, 39.03], [3.71, 5.85, 37.03], [2.34, 1.43, 35.07], [3.69, 0.01, 32.92], [2.31, 1.65, 31.27], [0.98, 5.84, 41.06], [5.07, 1.46, 39.03], [0.98, 5.85, 37.03], [5.07, 1.41, 34.98], [0.97, 5.84, 32.92], [5.12, 1.53, 30.46], [3.7, 2.92, 41.06], [2.34, 4.38, 39.03], [3.71, 2.92, 37.03], [2.34, 4.43, 34.98], [3.71, 2.9, 33.14], [2.4, 4.32, 30.47], [0.98, 2.92, 41.06], [5.07, 4.38, 39.03], [0.98, 2.92, 37.03], [5.06, 4.42, 35.07], [0.98, 2.94, 33.14], [5.04, 4.19, 31.28]], "relaxed_positions_A": [[2.82, 3.64, 7.27], [0.09, 2.21, 7.27], [4.62, 3.78, 6.94], [1.89, 2.07, 6.95], [5.43, 4.88, 8.58], [2.7, 0.97, 8.58], [2.15, 4.76, 8.69], [4.87, 1.09, 8.69], [2.74, 3.85, 10.36], [0.01, 2.0, 10.36], [4.68, 3.78, 10.31], [1.96, 2.07, 10.31], [0.0, 4.84, 11.99], [2.73, 1.01, 11.99], [2.17, 4.77, 11.99], [4.9, 1.08, 11.99], [2.73, 3.86, 13.66], [0.01, 1.99, 13.66], [4.68, 3.76, 13.66], [1.95, 2.09, 13.66], [0.0, 4.84, 15.33], [2.73, 1.01, 15.33], [2.17, 4.77, 15.33], [4.9, 1.08, 15.33], [2.73, 3.86, 17.01], [0.01, 1.99, 17.01], [4.68, 3.76, 17.01], [1.95, 2.09, 17.01], [0.0, 4.84, 18.68], [2.73, 1.01, 18.68], [2.17, 4.77, 18.68], [4.9, 1.08, 18.68], [2.73, 3.86, 20.35], [0.01, 1.99, 20.35], [4.68, 3.76, 20.35], [1.95, 2.09, 20.35], [0.0, 4.84, 22.02], [2.73, 1.01, 22.02], [2.17, 4.77, 22.02], [4.9, 1.08, 22.02], [2.73, 3.86, 23.69], [0.01, 1.99, 23.69], [4.68, 3.76, 23.69], [1.95, 2.09, 23.69], [0.0, 4.84, 25.36], [2.73, 1.01, 25.36], [2.17, 4.77, 25.35], [4.9, 1.07, 25.35], [2.73, 3.87, 27.01], [5.45, 1.98, 27.01], [4.67, 3.75, 27.02], [1.94, 2.1, 27.02], [5.39, 4.77, 28.72], [2.67, 1.08, 28.72], [2.16, 4.79, 28.64], [4.89, 1.06, 28.64], [3.69, 5.84, 41.07], [2.33, 1.46, 39.04], [3.69, 5.85, 37.04], [2.33, 1.42, 35.05], [3.68, 0.0, 32.85], [2.3, 1.7, 31.25], [0.96, 5.84, 41.07], [5.05, 1.46, 39.04], [0.97, 5.85, 37.04], [5.05, 1.4, 34.99], [0.96, 5.84, 32.85], [5.09, 1.46, 30.48], [3.69, 2.92, 41.07], [2.33, 4.39, 39.04], [3.69, 2.92, 37.04], [2.33, 4.44, 34.99], [3.69, 2.91, 33.14], [2.37, 4.39, 30.48], [0.96, 2.92, 41.07], [5.05, 4.39, 39.04], [0.97, 2.92, 37.04], [5.05, 4.43, 35.05], [0.96, 2.94, 33.14], [5.03, 4.14, 31.25]], "largest_force_eV_per_A": 0.015}, "notes_on_the_results": {"known_limit": "Against measurements of liquid metals on crystals with a gap, this method's works of separation did worse than predicting no change. They are those of ideal, clean faces, and can be many times the measured ones, above all on diamond, SiC and nitrides. ", "warnings": ["The Fermi level has reached r²SCAN's own conduction band, whose carriers hold it back, so the barriers are less sure. The edges are read just behind the relaxed atoms.", "A negative barrier's size isn't reliable, since the edges were corrected after the charge had settled, and the k-mesh misses the band's extremum. It means that there is little or no barrier, and that the other is about the gap."]}, "run_times": ["structure search with the learned potential PET-MAD and D3 (80 atoms): 141 s on 16 vCPUs (AMD EPYC).", "r²SCAN+rVV10 potentials and edges of a bulk crystal in our DFT code (8 atoms): 4 s on 16 vCPUs (AMD EPYC).", "HSE06 band edges of a bulk crystal in our DFT code (8 atoms): 22 s on 16 vCPUs (AMD EPYC).", "r²SCAN+rVV10 relaxation of a slab in our DFT code, 5 runs (24 to 80 atoms): 14 to 123 s each on 16 vCPUs (AMD EPYC, Intel Xeon).", "r²SCAN+rVV10 single point of a slab in our DFT code, 5 runs (24 to 80 atoms): 7 to 162 s each on 16 vCPUs (AMD EPYC)."]}